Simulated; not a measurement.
{"formula": "TaNbP", "space_group": "Pnma", "property": "Bader charges", "method": {"name": "r²SCAN, with Bader's analysis of the density", "program": "our DFT code", "known_error": "In our tests on over 100 crystals, our DFT code's and VASP's mean charges of an element differed by 0.01 e in the median, and by about 0.3 e at most, in perchlorates, where our DFT code's match a calculation with all the electrons."}, "notes": ["A Bader charge is not an oxidation state: in a salt it's usually smaller, and in an alloy it also counts how the atoms share the space.", "Our own script averages the atoms' charges, and gives any maximum of the density on a bond between two like atoms of a non-metal or metalloid to those atoms.", "Electrons between the atoms, as in an electride, count as an atom's unless the density has a maximum there.", "The values leave out spin–orbit coupling."], "structure": {"cell": {"a": 6.667, "b": 3.443, "c": 8.25}, "sites": [["Ta", "4c", 0.1505, 0.25, 0.0573], ["Nb", "4c", 0.0228, 0.25, 0.6712], ["P", "4c", 0.2695, 0.25, 0.349]], "relaxed_in": "r²SCAN", "starting_structure": "a guess, made by putting other elements into another crystal's structure, and relaxing or resizing it with learned potentials"}, "values": {"mean_charges_e": {"Ta": 0.73, "Nb": 0.91, "P": -1.63}, "mean_basin_volumes_Å3": {"Ta": 15.0, "Nb": 15.0, "P": 17.3}}, "ground_state": {"method": "r²SCAN", "program": "our DFT code", "energy_above_hull_meV_per_atom": 57, "magnetic_order": "none"}, "run_times": {"this_property": ["Our DFT code, r²SCAN single point with Bader charges (12 atoms, 420 k-points): 50 s on 4 vCPUs (AMD EPYC)."]}}